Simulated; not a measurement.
{"formula": "Y3Zn3In2", "space_group": "Cmcm", "property": "plasma frequency and Fermi velocity", "method": {"name": "r²SCAN", "program": "The DFT code and BoltzTraP2 26.3.1", "known_error": "In our tests on 28 metals, its plasma frequencies missed the measured ones by 13% in the median and were mostly too high, most of all in the magnets Fe and FeSn, at 1.7 and 2.6 times the measured."}, "notes": ["BoltzTraP2 interpolated the bands from 303 irreducible k-points. The sums over the Fermi surface are at 300 K, without spin–orbit coupling. The plasma frequency is Drude's, unscreened. All electrons are taken to have one mean free path λ, which isn't calculated. Correlations that make electrons heavier are left out.", "These are the figures of the magnetic order that is given, and can change much with that order."], "caution": "The crystal's structure or ground state is in some doubt; see the notes after the results.", "values": {"plasma_frequency_eV": 2.89, "rms_fermi_velocity_1e5_m_per_s": 3.43, "resistivity_times_mean_free_path_1e-16_ohm_m2": 22.0, "lowest_plasma_frequency_eV": 2.43, "highest_plasma_frequency_eV": 3.34, "resistivity_times_mean_free_path_along_best_axis_1e-16_ohm_m2": 16.6, "resistivity_times_mean_free_path_along_worst_axis_1e-16_ohm_m2": 31.1, "spin_polarisation_of_current_percent": 6}, "structure": {"cell": {"a": 4.433, "b": 11.198, "c": 14.702}, "sites": [["Y", "4c", 0, 0.1377, 0.25], ["Y", "8f", 0, 0.4229, 0.1154], ["Zn", "4c", 0, 0.855, 0.25], ["Zn", "8f", 0, 0.1, 0.037], ["In", "8f", 0, 0.2881, 0.5947]], "relaxed_in": "r²SCAN", "starting_structure": "a guess, made by putting other elements into a known structure and scaling its cell"}, "ground_state": {"method": "r²SCAN", "program": "dft", "energy_above_hull_meV_per_atom": 56, "magnetic_order": "ferromagnetic", "kind_of_order_is_decided_in_this_method": false}, "notes_on_the_results": {"notes": ["The plasma frequency is 3.34 eV along a, 2.82 along b and 2.43 along c, with a root mean square of 2.89.", "The resistivity times λ is 16.6 × 10⁻¹⁶ Ω m² along a, 22.8 along b and 31.1 along c, with a harmonic mean of 22.0.", "The mean plasma frequency is 2.11 eV for the majority spin and 1.97 eV for the minority spin, which add in squares. In these sums the two spins have 0.38 and 0.24 states per eV and atom, with root-mean-square velocities of 3.20 and 3.77 × 10⁵ m/s. With one relaxation time, the current's spin polarisation is 6%, in favour of the majority spin.", "The remaining notes are on the crystal's structure and ground state.", "The magnetic order is undecided, since a rougher run with opposed spins, which are slight within the atomic spheres, ended near or below parallel spins and wasn't followed up. DFT often gives a metal weak moments that the real one lacks, so this one's may not be real."]}, "run_times": {"this_property": ["r²SCAN single point with band energies, 5 runs (16 atoms, 288 k-points, spin-polarised): from 72 s (bands at 60 k-points) to 2.7 min (bands at 320 k-points) on 16 vCPUs (Intel Xeon), summing to 9.1 min.", "BoltzTraP2, band interpolation and Boltzmann transport, 3 runs (16 atoms, 22 bands): from 3 s (60 irreducible k-points) to 4 s (303 irreducible k-points) on 4 vCPUs (AMD EPYC), summing to 10 s.", "Together these used 2.4 vCPU-hours."]}}